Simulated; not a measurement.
{"formula": "YMg4Pt", "space_group": "Pmma", "property": "plasma frequency and Fermi velocity", "method": {"name": "r²SCAN", "program": "The DFT code and BoltzTraP2 26.3.1", "known_error": "In our tests on 28 metals, its plasma frequencies missed the measured ones by 13% in the median and were mostly too high, most of all in the magnets Fe and FeSn, at 1.7 and 2.6 times the measured."}, "notes": ["BoltzTraP2 interpolated the bands from 2304 irreducible k-points. The sums over the Fermi surface are at 300 K, without spin–orbit coupling. The plasma frequency is Drude's, unscreened. All electrons are taken to have one mean free path λ, which isn't calculated. Correlations that make electrons heavier are left out."], "values": {"plasma_frequency_eV": 3.81, "rms_fermi_velocity_1e5_m_per_s": 5.08, "resistivity_times_mean_free_path_1e-16_ohm_m2": 18.3, "lowest_plasma_frequency_eV": 2.7, "highest_plasma_frequency_eV": 4.53, "resistivity_times_mean_free_path_along_best_axis_1e-16_ohm_m2": 13.6, "resistivity_times_mean_free_path_along_worst_axis_1e-16_ohm_m2": 30.5}, "structure": {"cell": {"a": 8.67, "b": 4.209, "c": 7.353}, "sites": [["Y", "2e", 0.25, 0, 0.4065], ["Mg", "2a", 0, 0, 0], ["Mg", "2f", 0.25, 0.5, 0.0468], ["Mg", "4j", 0.0641, 0.5, 0.6956], ["Pt", "2e", 0.25, 0, 0.7926]], "relaxed_in": "r²SCAN", "starting_structure": "a guess, made by putting other elements into a known structure and scaling its cell"}, "ground_state": {"method": "r²SCAN", "program": "dft", "energy_above_hull_meV_per_atom": 29, "magnetic_order": "none"}, "notes_on_the_results": {"notes": ["The plasma frequency is 4.53 eV along b, 3.96 along a and 2.70 along c, with a root mean square of 3.81. On their own k-mesh, these sums have 0.48 states per eV and atom at the Fermi level.", "The resistivity times λ is 13.6 × 10⁻¹⁶ Ω m² along b, 17.5 along a and 30.5 along c, with a harmonic mean of 18.3."]}, "run_times": {"this_property": ["r²SCAN single point with band energies, 10 runs (12 atoms, 168 k-points): from 10 s (bands at 60 k-points) to 34 s (bands at 1,152 k-points) on 16 vCPUs (AMD EPYC), summing to 3.2 min.", "BoltzTraP2, band interpolation and Boltzmann transport, 5 runs (12 atoms, 8 bands): from 4 s (60 irreducible k-points) to 29 s (2,304 irreducible k-points) on 4 vCPUs (AMD EPYC), summing to 54 s.", "Together these used 55 vCPU-minutes."]}}